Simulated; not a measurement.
{"formula": "Fr2NaMnAs2", "space_group": "Ibam", "property": "Bader charges", "method": {"name": "r²SCAN+rVV10, with Bader's analysis of the density", "program": "our DFT code", "known_error": "In our tests on over 100 crystals, our DFT code's and VASP's mean charges of an element differed by 0.01 e in the median, and by about 0.3 e at most, in perchlorates, where our DFT code's match a calculation with all the electrons."}, "notes": ["A Bader charge is not an oxidation state: in a salt it's usually smaller, and in an alloy it also counts how the atoms share the space.", "Our own script averages the atoms' charges, and gives any maximum of the density on a bond between two like atoms of a non-metal or metalloid to those atoms.", "Electrons between the atoms, as in an electride, count as an atom's unless the density has a maximum there.", "The values leave out spin–orbit coupling.", "The remaining notes are on the crystal's structure and ground state.", "Nearly all the compounds of Fr from which the hull is built are copies of like elements' compounds, so a missing competing phase is likelier than usual.", "r²SCAN+rVV10 can give a metal moments that are too large, or that the real one lacks, and can choose the wrong order."], "caution": "The crystal's structure or ground state is in some doubt; see the notes after the results.", "values": {"mean_charges_e": {"Fr": 0.66, "Na": 0.79, "Mn": 0.83, "As": -1.47}, "mean_basin_volumes_Å3": {"Fr": 43.3, "Na": 9.9, "Mn": 15.1, "As": 40.1}}, "structure": {"cell": {"a": 6.951, "b": 16.47, "c": 6.695}, "sites": [["Fr", "8j", 0.2246, 0.1758, 0], ["Na", "4a", 0, 0, 0.25], ["Mn", "4b", 0.5, 0, 0.25], ["As", "8j", 0.2019, 0.421, 0]], "relaxed_in": "r²SCAN+rVV10", "starting_structure": "a guess, made by putting other elements into another crystal's structure, with its cell estimated from like compounds, by learned potentials and a fit to DFT's volumes"}, "ground_state": {"method": "r²SCAN+rVV10", "program": "our DFT code", "energy_above_hull_meV_per_atom": 9, "magnetic_order": "ferromagnetic", "kind_of_order_is_decided_in_this_method": false}, "notes_on_the_results": {"notes": ["The remaining notes are on the crystal's structure and ground state.", "The magnetic order is undecided, since the lowest states are too close to rank with confidence."]}, "run_times": {"this_property": ["Our DFT code, r²SCAN+rVV10 single point with Bader charges (12 atoms, 256 k-points, spin-polarised): 91 s on 16 vCPUs (Intel Xeon)."]}}